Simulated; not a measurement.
{"material": "P-3m1 BaMg₂P₂(0001) on P-3m1 Tm₂O₂S(0001)", "family": "junctions of semiconductors and insulators", "design": {"substrate": "Tm2O2S", "film": "BaMg2P2", "fit": 1}, "method": "One abrupt interface between two stoichiometric slabs in vacuum, at 0 K, with the film strained to the substrate. Indices are on the axes of each space group's standard setting. Each crystal was relaxed beforehand in r²SCAN+rVV10 in VASP. The learned potential PET-MAD ranked its faces and endings, and with D3 chose the arrangement, and but for magnetic metals and some other magnets set the film's thinning and inner displacements and each slab's far face, which DFT holds as they are. r²SCAN+rVV10 in our DFT code (PAW, 480 eV, dipole correction) relaxed up to 6 Å on each side of the interface, and the same atoms of each slab alone, for up to three pairs of endings. The values are those of the pair with the highest work of separation less the cost of its two cuts, which is the potential's less what the bare slabs gain in DFT. Band edges are those of the unstrained bulk crystals in HSE06, plus any spin–orbit shift from r²SCAN in VASP, lined up by the atoms' potentials in each slab's middle, and followed to the interface along any field there.", "check_against_measurements": {"summary": "The valence offsets were compared with published measurements on 103 pairs, whatever face was measured, and the conduction offsets on 40, many of them derived from measured gaps. They were 0.91 and 0.93 eV off (root mean square). Half of the valence offsets were within 0.38 eV, but 19 missed by over 1 eV, and the worst by 3.9 eV. Sorted afterwards, those with a face that is said to be made neutral by a partly filled plane, or with a warning of a field, did no better than predicting no change, and those with a gap of over 6 eV were about 1.2 eV off. The work and the dipole are unchecked. About a fifth of the library was added after this comparison: most of its magnets, ordered alloys and semimetals, every crystal of over 24 atoms, and those with Pr, Nd or a noble gas.", "properties": {"valence offset": {"bar": "missed, with a mean error in a change of 0.92 eV, against a bar of 0.35 and 1.76 for predicting no change", "least_change_taken_as_resolved": "0.95 eV"}, "conduction offset": {"bar": "missed, with a mean error in a change of 0.70 eV, against a bar of 0.35 and 1.42 for predicting no change", "least_change_taken_as_resolved": "0.95 eV"}}}, "known_limit": "Where our DFT code holds a lanthanide's 4f shell in the core, it uses pslibrary's PAW files with an added f projector. That projector was set by agreement with VASP, so a repeat in VASP isn't wholly independent.", "warnings": ["The 4f electrons of Tm are held in the core, as for a trivalent atom, by pslibrary's PAW files with an added f projector that was set by agreement with VASP.", "Nothing tests how far the two crystals would react in time, or whether this interface could be grown. Other faces, endings or oxygen contents can give very different values."], "caution": "Some of these results are doubtful; see the notes after them.", "substrate": {"formula": "Tm2O2S", "space_group": "P-3m1", "lattice_lengths_A": [3.705, 3.705, 6.474], "face": "(0001)", "cells_in_the_ending": 1, "outer_planes_before_relaxing": "O, Tm at 0.6 Å, S at 2.4 Å", "on_the_relaxed_bare_face": "each element's outermost atom lies at a depth of 0.0 Å for O, 0.6 Å for Tm and 2.4 Å for S", "hse06_gap_eV": 4.13, "r2scan_rvv10_gap_without_spin_orbit_coupling_eV": 3.45, "spin_orbit_coupling_included": true, "bare_ionisation_energy_eV": 5.89, "bare_electron_affinity_eV": 1.76}, "film": {"formula": "BaMg2P2", "space_group": "P-3m1", "lattice_lengths_A": [4.35, 4.35, 7.578], "face": "(0001)", "cells_in_the_ending": 1, "outer_planes_before_relaxing": "Mg, P at 0.8 Å, Ba at 2.9 Å", "on_the_relaxed_bare_face": "each element's outermost atom lies at a depth of 0.0 Å for Mg, 0.6 Å for P and 2.8 Å for Ba", "note": "The lattice lengths are the unstrained crystal's, and the bare levels the strained film's.", "hse06_gap_eV": 1.76, "r2scan_rvv10_gap_without_spin_orbit_coupling_eV": 1.44, "spin_orbit_coupling_included": true, "bare_ionisation_energy_eV": 4.23, "bare_electron_affinity_eV": 2.48}, "fit": "3 cells of BaMg₂P₂(0001) on 4 of Tm₂O₂S(0001), with [01-10] along [11-20], in 47.6 Å² and 105 atoms; the film is strained by −1.6% and −1.6% in the plane and +0.9% along its normal", "values": {"valence_offset_eV": 1.82, "conduction_offset_eV": -0.56, "work_of_separation_J_per_m2": 0.77, "shortest_distance_across_A": 2.1, "interface_dipole_eV": 0.16, "alignment": "straddling (type I), with the lower conduction edge in BaMg₂P₂ and the higher valence edge in BaMg₂P₂"}, "standard_errors": {}, "definitions": {"valence_offset_eV": "The film's valence edge less the substrate's.", "conduction_offset_eV": "The film's conduction edge less the substrate's.", "work_of_separation_J_per_m2": "The energy to part the interface into two relaxed slabs, with the film still strained.", "shortest_distance_across_A": "The shortest distance between an atom of the substrate and one of the film.", "interface_dipole_eV": "How far joining raises the film's levels against the substrate's, from where a common vacuum level puts them."}, "search": ["the learned potential PET-MAD, with D3's dispersion, relaxed 32 placings, and has a work of separation of 0.81 J/m² for this one", "Tm₂O₂S ends, before relaxing and in one cell of its face, in O, Tm at 0.6 Å, S at 2.4 Å", "BaMg₂P₂ ends, before relaxing and in one cell of its face, in Mg, P at 0.8 Å, Ba at 2.9 Å", "the potential has no spin, and was given Y in place of Tm"], "other_endings": [], "bonding": "shortest distance across 2.10 Å (Mg–O, the film's atom first); contacts within 1.17 times their covalent radii and 0.7 Å of both atoms' shortest: Mg–O 6.3 per nm² at 2.10 Å, P–Tm 6.3 per nm² at 3.33 Å", "structure": {"cell_A": [[7.411, 0.0, 0.0], [-3.705, 6.418, 0.0], [0.0, 0.0, 56.0]], "symbols": "O Tm S Tm O O Tm S Tm O O Tm S Tm O O Tm S Tm O O Tm S Tm O O Tm S Tm O O Tm S Tm O O Tm S Tm O O Tm S Tm O O Tm S Tm O O Tm S Tm O O Tm S Tm O Mg P Ba P Mg Mg P Ba P Mg Mg P Ba P Mg Mg P Ba P Mg Mg P Ba P Mg Mg P Ba P Mg Mg P Ba P Mg Mg P Ba P Mg Mg P Ba P Mg", "substrate_atoms": 60, "positions_from_the_learned_potential_A": [[-0.0, 2.14, 7.42], [1.85, 1.07, 8.04], [7.41, 0.0, 9.94], [-0.0, 2.14, 11.83], [1.85, 1.07, 12.45], [0.0, 2.14, 14.12], [1.85, 1.07, 14.68], [0.0, 0.0, 16.52], [0.0, 2.14, 18.35], [1.85, 1.07, 18.92], [0.01, 2.14, 20.68], [1.86, 1.07, 21.24], [-3.7, 6.42, 23.13], [-0.14, 2.32, 25.08], [1.49, 0.99, 25.7], [-1.85, 5.35, 7.42], [-0.0, 4.28, 8.04], [5.56, 3.21, 9.94], [-1.86, 5.35, 11.83], [0.0, 4.28, 12.45], [-1.85, 5.35, 14.12], [0.0, 4.28, 14.68], [-1.85, 3.21, 16.52], [-1.85, 5.35, 18.35], [0.0, 4.28, 18.92], [-1.85, 5.35, 20.67], [-0.01, 4.28, 21.24], [5.55, 3.22, 23.13], [-1.85, 5.35, 24.91], [0.11, 4.63, 25.7], [3.7, 2.14, 7.42], [5.56, 1.07, 8.04], [3.7, 0.0, 9.94], [3.7, 2.14, 11.83], [5.56, 1.07, 12.45], [3.71, 2.14, 14.12], [5.56, 1.07, 14.68], [3.71, 0.0, 16.52], [3.71, 2.14, 18.35], [5.56, 1.07, 18.92], [3.7, 2.14, 20.68], [5.56, 1.07, 21.23], [-0.01, 6.41, 23.13], [3.61, 1.93, 25.08], [5.56, 1.07, 25.52], [1.85, 5.35, 7.42], [3.7, 4.28, 8.04], [1.85, 3.21, 9.94], [1.85, 5.35, 11.83], [3.71, 4.28, 12.45], [1.85, 5.35, 14.12], [3.71, 4.28, 14.68], [1.85, 3.21, 16.52], [1.85, 5.35, 18.35], [3.71, 4.28, 18.92], [1.85, 5.34, 20.68], [3.7, 4.28, 21.24], [1.85, 3.21, 23.24], [2.08, 5.38, 25.08], [3.96, 4.0, 25.71], [-0.63, 3.2, 48.58], [0.61, 1.06, 48.0], [1.85, 3.21, 45.8], [-0.62, 3.2, 43.69], [0.61, 1.06, 42.93], [-0.62, 3.2, 41.06], [0.62, 1.07, 40.3], [1.85, 3.21, 38.17], [-0.62, 3.2, 36.04], [0.61, 1.06, 35.28], [-0.62, 3.2, 33.41], [0.62, 1.07, 32.65], [1.85, 3.2, 30.48], [-0.63, 3.06, 28.38], [0.82, 0.96, 27.69], [3.08, 5.34, 48.58], [4.32, 3.2, 48.0], [-1.85, 5.35, 45.8], [3.08, 5.34, 43.69], [4.32, 3.2, 42.93], [3.09, 5.34, 41.06], [4.32, 3.21, 40.3], [-1.86, 5.34, 38.17], [3.08, 5.34, 36.04], [4.32, 3.2, 35.28], [3.09, 5.34, 33.41], [4.32, 3.21, 32.65], [-1.86, 5.35, 30.53], [2.98, 5.42, 28.37], [4.31, 3.44, 27.69], [3.08, 1.06, 48.58], [0.61, 5.34, 48.0], [5.56, 1.07, 45.8], [3.08, 1.07, 43.69], [0.61, 5.34, 42.93], [3.09, 1.06, 41.06], [0.62, 5.34, 40.3], [5.56, 1.07, 38.17], [3.08, 1.07, 36.04], [0.61, 5.34, 35.28], [3.09, 1.06, 33.41], [0.62, 5.34, 32.65], [5.55, 1.06, 30.53], [3.21, 1.12, 28.37], [0.42, 5.22, 27.69]], "relaxed_positions_A": [[-0.0, 2.14, 7.42], [1.85, 1.07, 8.04], [7.41, 0.0, 9.94], [-0.0, 2.14, 11.83], [1.85, 1.07, 12.45], [0.0, 2.14, 14.12], [1.85, 1.07, 14.68], [0.0, 0.0, 16.52], [0.0, 2.14, 18.35], [1.85, 1.07, 18.92], [0.01, 2.14, 20.59], [1.86, 1.07, 21.15], [-3.7, 6.41, 22.97], [-0.14, 2.32, 24.9], [1.48, 0.99, 25.47], [-1.85, 5.35, 7.42], [-0.0, 4.28, 8.04], [5.56, 3.21, 9.94], [-1.86, 5.35, 11.83], [0.0, 4.28, 12.45], [-1.85, 5.35, 14.12], [0.0, 4.28, 14.68], [-1.85, 3.21, 16.52], [-1.85, 5.35, 18.35], [0.0, 4.28, 18.92], [-1.85, 5.35, 20.58], [-0.0, 4.27, 21.15], [5.56, 3.22, 22.97], [-1.85, 5.35, 24.73], [0.11, 4.64, 25.47], [3.7, 2.14, 7.42], [5.56, 1.07, 8.04], [3.7, 0.0, 9.94], [3.7, 2.14, 11.83], [5.56, 1.07, 12.45], [3.71, 2.14, 14.12], [5.56, 1.07, 14.68], [3.71, 0.0, 16.52], [3.71, 2.14, 18.35], [5.56, 1.07, 18.92], [3.7, 2.15, 20.59], [5.56, 1.07, 21.15], [-0.01, 6.42, 22.97], [3.62, 1.93, 24.9], [5.56, 1.07, 25.29], [1.85, 5.35, 7.42], [3.7, 4.28, 8.04], [1.85, 3.21, 9.94], [1.85, 5.35, 11.83], [3.71, 4.28, 12.45], [1.85, 5.35, 14.12], [3.71, 4.28, 14.68], [1.85, 3.21, 16.52], [1.85, 5.35, 18.35], [3.71, 4.28, 18.92], [1.85, 5.34, 20.59], [3.7, 4.28, 21.15], [1.85, 3.21, 23.08], [2.08, 5.38, 24.9], [3.96, 4.0, 25.47], [-0.63, 3.2, 48.35], [0.61, 1.07, 47.76], [1.85, 3.21, 45.56], [-0.62, 3.21, 43.46], [0.61, 1.07, 42.69], [-0.62, 3.21, 40.82], [0.62, 1.07, 40.06], [1.85, 3.21, 37.93], [-0.62, 3.21, 35.81], [0.61, 1.07, 35.04], [-0.62, 3.21, 33.17], [0.62, 1.07, 32.41], [1.85, 3.21, 30.24], [-0.63, 3.06, 28.11], [0.82, 0.96, 27.45], [3.08, 5.34, 48.35], [4.32, 3.2, 47.76], [-1.85, 5.35, 45.56], [3.09, 5.35, 43.46], [4.32, 3.21, 42.69], [3.09, 5.35, 40.82], [4.32, 3.21, 40.06], [-1.85, 5.35, 37.93], [3.09, 5.35, 35.81], [4.32, 3.21, 35.04], [3.09, 5.35, 33.17], [4.32, 3.21, 32.41], [-1.85, 5.35, 30.3], [2.96, 5.43, 28.11], [4.32, 3.44, 27.45], [3.08, 1.07, 48.35], [0.61, 5.34, 47.76], [5.56, 1.07, 45.56], [3.09, 1.07, 43.46], [0.61, 5.35, 42.69], [3.09, 1.07, 40.82], [0.62, 5.35, 40.06], [5.56, 1.07, 37.93], [3.09, 1.07, 35.81], [0.61, 5.35, 35.04], [3.09, 1.07, 33.17], [0.62, 5.35, 32.41], [5.56, 1.07, 30.29], [3.22, 1.13, 28.11], [0.42, 5.23, 27.45]], "largest_force_eV_per_A": 0.064}, "notes_on_the_results": {"warnings": ["The slab of Tm₂O₂S carries a field, by which its levels are put 0.16 eV higher at the interface than in its middle. The values are less sure for that."]}, "run_times": ["structure search with the learned potential PET-MAD and D3 (105 atoms): 141 s on 16 vCPUs (AMD EPYC).", "r²SCAN+rVV10 potentials and edges of a bulk crystal in our DFT code, 2 runs (5 atoms): 4 to 8 s each on 16 vCPUs (AMD EPYC, Intel Xeon).", "HSE06 band edges of a bulk crystal in our DFT code (5 atoms): 21 s on 16 vCPUs (AMD EPYC).", "HSE06 band edges of a bulk crystal in our DFT code (5 atoms): 8 s on 16 vCPUs (AMD EPYC).", "r²SCAN+rVV10 relaxation of a slab in our DFT code, 3 runs (45 to 105 atoms): 75 to 691 s each on 16 vCPUs (AMD EPYC, Intel Xeon).", "r²SCAN+rVV10 single point of a slab in our DFT code, 3 runs (45 to 105 atoms): 19 to 429 s each on 16 vCPUs (AMD EPYC, Intel Xeon)."]}